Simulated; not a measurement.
{"material": "amorphous Si₆₀Y₄₀ oxide", "family": "silicate, aluminate and oxynitride glasses", "design": {"Al": 0, "Mg": 0, "Sr": 0, "La": 0, "Y": 40, "Sc": 0, "Ta": 0, "Ti": 0, "nitrogen": 0}, "nominal_atomic_percent": {"Si": 21.43, "Y": 14.29, "O": 64.29}, "method": "One small cell of this glass, which a learned potential quenched from the melt. r²SCAN in the DFT code relaxed the atoms without spin, in a cell whose volume the potential had set, and HSE06 was run on the result. A gap lies between a cell's highest filled and lowest empty levels at Γ, so tail and defect states count. The formation energy is from the elements' crystals and O₂ and N₂ molecules, with no correction. The quench is many orders of magnitude faster than any real melt's, and the glass has no hydrogen or pores, so a deposited film may be denser or lighter. This composition may crystallise or unmix when it is really melted.", "check_against_measurements": "None of these values has been checked against measurements.", "atoms_in_the_cell": {"O": 54, "Si": 18, "Y": 12}, "shows_crystalline_order": false, "formation_energy_ev_per_atom": -3.261, "r2scan_gap_ev": 4.559, "hse06_gap_ev": 5.663, "relaxation": {"converged": true, "steps": 7, "energy_change_ev": -0.102, "largest_force_left_ev_per_angstrom": 0.044}, "structure_from_the_learned_potential": {"cubic_cell_side_angstrom": 10.513, "positions_angstrom": {"O": [[8.314, 5.287, 4.284], [0.436, 10.159, 7.153], [10.031, 9.383, 10.053], [7.855, 0.326, 0.438], [0.816, 4.019, 6.335], [9.891, 9.934, 2.687], [3.289, 6.843, 9.626], [8.693, 0.384, 8.51], [2.178, 8.499, 5.92], [3.7, 1.27, 8.941], [7.527, 7.156, 2.621], [6.071, 9.249, 2.045], [5.489, 4.71, 4.356], [2.429, 8.901, 0.591], [7.316, 7.811, 0.124], [2.418, 6.284, 4.459], [10.197, 4.081, 8.75], [8.633, 7.473, 8.528], [6.885, 5.886, 6.317], [8.17, 4.609, 1.788], [0.634, 4.178, 3.51], [6.272, 2.671, 10.479], [2.001, 5.909, 1.733], [10.478, 6.979, 10.403], [6.21, 2.014, 2.658], [3.019, 4.01, 9.981], [3.158, 3.014, 4.564], [0.587, 7.751, 7.988], [4.729, 4.033, 1.587], [0.991, 1.217, 4.374], [8.473, 10.176, 6.118], [1.594, 2.349, 8.234], [4.137, 7.982, 3.743], [4.24, 1.376, 1.048], [4.32, 6.448, 6.53], [7.36, 3.27, 5.426], [10.094, 1.641, 10.307], [9.397, 1.807, 3.08], [7.341, 5.269, 9.698], [4.726, 9.233, 10.056], [5.242, 6.713, 1.281], [4.021, 3.258, 7.162], [10.043, 6.326, 2.523], [6.32, 8.46, 6.262], [9.827, 2.012, 6.837], [6.497, 0.209, 4.687], [5.994, 7.014, 8.465], [3.698, 0.635, 3.931], [2.783, 1.077, 6.321], [1.391, 0.942, 1.824], [2.641, 9.187, 8.437], [1.833, 8.771, 3.344], [6.107, 0.398, 7.31], [0.317, 4.22, 0.852]], "Si": [[1.523, 8.938, 7.312], [3.142, 1.991, 7.633], [7.37, 6.836, 9.333], [5.373, 2.548, 1.353], [2.654, 7.913, 4.458], [6.461, 7.772, 1.512], [6.791, 10.034, 6.145], [8.465, 5.842, 2.736], [0.216, 0.832, 2.918], [6.932, 4.817, 5.114], [0.668, 5.078, 2.208], [5.786, 7.007, 6.818], [9.201, 0.333, 10.062], [0.305, 3.158, 7.603], [2.585, 1.484, 4.727], [3.325, 8.484, 9.775], [10.022, 7.944, 9.203], [9.511, 0.387, 7.113]], "Y": [[8.742, 3.596, 0.002], [5.431, 2.188, 4.747], [3.824, 9.783, 2.235], [4.904, 5.137, 10.087], [7.669, 0.246, 2.706], [1.474, 5.465, 9.863], [0.572, 8.345, 1.664], [2.173, 2.043, 0.059], [4.057, 5.768, 2.887], [2.954, 4.797, 5.946], [9.691, 3.258, 4.725], [5.74, 0.555, 9.476]]}}, "structure_relaxed_by_dft": {"cubic_cell_side_angstrom": 10.513, "positions_angstrom": {"O": [[8.293, 5.265, 4.251], [0.436, 10.128, 7.175], [10.048, 9.38, 10.076], [7.844, 0.287, 0.439], [0.843, 3.983, 6.359], [9.897, 9.963, 2.659], [3.291, 6.805, 9.63], [8.696, 0.354, 8.53], [2.182, 8.473, 5.927], [3.729, 1.26, 8.927], [7.503, 7.174, 2.62], [6.062, 9.246, 2.047], [5.475, 4.697, 4.375], [2.407, 8.84, 0.601], [7.296, 7.818, 0.12], [2.414, 6.284, 4.434], [10.218, 4.067, 8.759], [8.627, 7.528, 8.524], [6.87, 5.903, 6.304], [8.106, 4.65, 1.744], [0.632, 4.18, 3.53], [6.312, 2.684, 10.45], [1.958, 5.916, 1.737], [10.438, 6.959, 10.419], [6.262, 2.025, 2.614], [3.006, 3.982, 10.025], [3.199, 3.037, 4.551], [0.606, 7.726, 8.031], [4.759, 4.024, 1.575], [1.006, 1.251, 4.372], [8.483, 10.194, 6.112], [1.604, 2.314, 8.266], [4.132, 7.977, 3.743], [4.293, 1.364, 1.013], [4.313, 6.489, 6.53], [7.363, 3.289, 5.448], [10.085, 1.628, 10.351], [9.412, 1.823, 3.095], [7.311, 5.311, 9.641], [4.707, 9.2, 10.094], [5.222, 6.72, 1.283], [3.967, 3.325, 7.225], [10.012, 6.319, 2.533], [6.312, 8.479, 6.183], [9.841, 1.992, 6.869], [6.514, 0.242, 4.677], [5.996, 7.111, 8.427], [3.705, 0.658, 3.912], [2.832, 1.131, 6.301], [1.431, 0.948, 1.846], [2.656, 9.163, 8.445], [1.823, 8.77, 3.357], [6.124, 0.376, 7.318], [0.26, 4.237, 0.885]], "Si": [[1.527, 8.905, 7.327], [3.148, 2.007, 7.639], [7.352, 6.884, 9.302], [5.41, 2.55, 1.311], [2.653, 7.9, 4.452], [6.44, 7.775, 1.502], [6.794, 10.049, 6.126], [8.429, 5.849, 2.714], [0.23, 0.85, 2.914], [6.926, 4.821, 5.116], [0.637, 5.08, 2.235], [5.782, 7.046, 6.785], [9.204, 0.321, 10.083], [0.331, 3.126, 7.626], [2.6, 1.514, 4.711], [3.314, 8.449, 9.79], [10.019, 7.939, 9.228], [9.515, 0.37, 7.135]], "Y": [[8.723, 3.644, 10.49], [5.446, 2.218, 4.669], [3.805, 9.757, 2.242], [4.903, 5.105, 10.067], [7.68, 0.227, 2.698], [1.466, 5.444, 9.911], [0.556, 8.308, 1.685], [2.213, 1.99, 0.052], [4.052, 5.759, 2.879], [2.971, 4.808, 5.942], [9.696, 3.258, 4.743], [5.744, 0.494, 9.48]]}}, "run_times": ["a learned potential's quench at 7 K/ps in LAMMPS, 4 melts to a run, 4 runs (398 to 403 atoms): 4,068 to 4,101 s each on 4 vCPUs (AMD EPYC).", "a learned potential's quench of 6 small cells in LAMMPS (81 atoms): 244 s on 4 vCPUs (AMD EPYC).", "r²SCAN relaxation, 6 runs (81 to 84 atoms): 30 to 94 s each on 16 vCPUs (Intel Xeon).", "r²SCAN single point, 6 runs (81 to 84 atoms): 11 to 18 s each on 16 vCPUs (Intel Xeon).", "HSE06 single point, 6 runs (81 to 84 atoms): 16 to 51 s each on 16 vCPUs (Intel Xeon)."]}